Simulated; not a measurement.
{"property": "how strain changes a point defect's energies", "host": "zinc-blende AlAs", "formula": "AlAs", "defect": "a vacancy of Al paired with an interstitial H", "symbol": "v_Al–H_i", "method": "Plane-wave PAW DFT, in a supercell of 256 sites with one k-point away from Γ, Gaussian smearing of 0.01 eV and no symmetry, at 0 K and without vibrations, dispersion or spin–orbit coupling. Each charge starts from its own lowest site, structure and spin, which a search of many sites, rebonded shapes and random moves had found in r²SCAN and HSE06, without strain and with an older build. Other low shapes or spins were tried again here, and any that came lower was taken. HSE06 relaxed the atoms to 0.005 eV/Å without strain, and to 0.01 at each strain of the series. DD-r²SCAN and r²SCAN each moved the atoms again, without strain. Each method has its own lattice and elastic constants, and its cutoff's middle is 510 eV in HSE06, 570 eV in DD-r²SCAN and 570 eV in r²SCAN. DD-r²SCAN is a dielectric-dependent global hybrid on r²SCAN, whose 12.1% of exact exchange is the inverse of r²SCAN's optical permittivity. G₀W₀ gives only the slope of the host's gap, on r²SCAN's orbitals and lattice and among 6×6×6 k-points. Each relaxed cell was searched for lower electronic states, with an open shell's net spin held. A strained one starts from the unstrained structure and magnetic order, so another form may come lower under strain. Dipoles come from the stress less the perfect supercell's, averaged over the defect's own symmetry. Charged formation energies have Kumagai and Oba's correction, with r²SCAN's static permittivity and its slope in the strain. Their dipoles take the band edge's own slope, in place of the program's estimated offset.", "known_error": "Against measurements, and as a share of their mean size, HSE06 missed the volumes of 12 dopants in Si, Ge, GaAs and diamond by 20% on average, the pressure shifts of 16 levels in Si, Ge, GaAs and InP by 19%, and the traceless dipoles of 6 defects in Si and diamond by 26%, with every clear sign right. Most of those levels' shifts are largely the band's own. No other host was checked, and so no oxide or nitride.", "definitions": "Strain and stress are positive in tension. The conventional cell's a lies along x and its b in the plane of x and y, and tensors are listed as xx, yy, zz, yz, xz and xy. The elastic dipole is minus the formation energy's slope in the strain, with the atoms' chemical potentials fixed. The relaxation volume is that energy's slope in the pressure, where 1 Å³ is 6.24 meV/GPa. It's the crystal's change of volume at a fixed number of sites. An atom's listed neighbours are only its nearest, and may leave out bonds that are over about a tenth longer. So these volumes and the series leave out the new site that a vacancy's atom may take elsewhere, which its formation volume and enthalpy would include. A charged defect's values depend on where its electrons go, and have the Fermi level tied to the valence band's top unless they name the conduction band. Where a strain splits either edge, dipoles and slopes take its mean, while the series takes the highest valence state and the lowest conduction one. Under biaxial strain the crystal is a film on the named plane with a free face, and under uniaxial stress a bar along the named direction with free sides, both by linear elasticity. Planes or directions that are alike in HSE06 are listed apart where another method tells them apart. They may be alike only by chance. Otherwise that method's state has less symmetry, or a slight distortion was averaged away in HSE06, and then which of them is singled out is arbitrary. Slopes are for the printed orientation under each equivalent plane or direction. The series takes at each sign the one that lowers the energy most, as if the defect could turn. Each charge is oriented and turned by itself, so the difference of two charges' printed slopes needn't be a level's.", "notes": ["At the charge 0: Another spin lay close in the search, so the spin is uncertain.", "By the search it can also take the charge +1, at which it wasn't strained.", "At a biaxial strain of -2% in HSE06, the charge -1 may have changed its form, as an atom moved 0.34 Å and its spin moved."], "host_crystal": {"space_group": "F-43m", "a_b_c_Å": {"HSE06": [5.682, 5.682, 5.682], "DD-r²SCAN": [5.667, 5.667, 5.667], "r²SCAN": [5.679, 5.679, 5.679]}, "volume_per_atom_Å3": {"HSE06": 22.94, "DD-r²SCAN": 22.76, "r²SCAN": 22.89}, "bulk_modulus_GPa": {"HSE06": 76, "DD-r²SCAN": 78, "r²SCAN": 76}, "elastic_constants_in_HSE06_GPa": {"C11": 116, "C12": 55, "C44": 57}, "band_gap_eV": {"HSE06": 2.09, "DD-r²SCAN": 2.34, "r²SCAN": 1.81}, "gap_under_pressure_meV_per_GPa": {"HSE06": -20.7, "DD-r²SCAN": -18.4, "r²SCAN": -19.6, "G₀W₀": -13.2}, "dipole_to_add_per_unit_charge_for_the_conduction_band_in_HSE06_eV": [-1.6, -1.6, -1.6, 0.0, 0.0, 0.0]}, "states": [{"charge": 0, "net_spin_μB": 2, "structure_in_HSE06": {"point_group_within_0.04_Å": "3m", "in_words": "One H lies between the sites, with 1 As at 1.50 Å. A site of Al, which in the perfect crystal has 4 neighbours at a mean 2.46 Å, is empty, with 3 As at 2.38 to 2.42 Å and 1 As at 2.67 Å from its middle. The largest moments, in μB, are 0.45 on As, 0.42 on As and 0.41 on As.", "nearest_atoms_Å": ["H 0.34 0.34 -0.34", "As 1.21 1.20 -1.20", "As -1.73 -1.73 -1.00", "As -1.74 1.00 1.73", "As 1.02 -1.75 1.75"]}, "Bader_charges_and_volumes_in_HSE06": "H -0.20 e and 7.9 Å³; the perfect host's Al +2.07 e and 7.4 Å³; the perfect host's As -2.07 e and 38.5 Å³", "elastic_dipole_eV": {"HSE06": [-0.6, -0.6, -0.6, -1.6, -1.6, 1.6], "DD-r²SCAN": [0.4, 0.4, -0.8, -1.2, -1.2, 1.4], "r²SCAN": [-0.6, -0.6, -0.6, -1.5, -1.5, 1.5]}, "relaxation_volume_Å3": {"HSE06": -1.3, "DD-r²SCAN": 0.0, "r²SCAN": -1.3}, "slopes_of_the_formation_energy": {"meV_per_%_of_biaxial_strain": {"(0 0 1)": {"HSE06": 7, "DD-r²SCAN": -14, "r²SCAN": 6}, "(0 1 0), (1 0 0)": {"HSE06": 7, "DD-r²SCAN": 8, "r²SCAN": 6}}, "meV_per_%_of_strain_under_uniaxial_stress": {"[1 1 0]": {"HSE06": -13, "DD-r²SCAN": -22, "r²SCAN": -12}, "[1 -1 0]": {"HSE06": 20, "DD-r²SCAN": 7, "r²SCAN": 18}, "[1 0 -1], [0 1 -1]": {"HSE06": -13, "DD-r²SCAN": -9, "r²SCAN": -12}, "[0 1 1], [1 0 1]": {"HSE06": 20, "DD-r²SCAN": 16, "r²SCAN": 18}}}}, {"charge": -1, "net_spin_μB": 1, "structure_in_HSE06": {"point_group_within_0.04_Å": "m", "in_words": "One H lies between the sites, with 1 As at 1.51 Å. A site of Al, which in the perfect crystal has 4 neighbours at a mean 2.46 Å, is empty, with 2 As at 2.23 Å and 2 As at 2.56 to 2.65 Å from its middle. The largest moments, in μB, are 0.57 on As.", "nearest_atoms_Å": ["H 0.34 -0.34 0.32", "As 1.19 -1.19 1.22", "As -1.66 -0.95 -1.57", "As 0.95 1.66 -1.57", "As -1.83 1.83 1.14"]}, "Bader_charges_and_volumes_in_HSE06": "H -0.17 e and 7.4 Å³", "elastic_dipole_eV": {"HSE06": [-0.9, -0.9, -2.5, -1.2, 1.2, 1.6], "DD-r²SCAN": [-0.7, -0.7, -2.4, -1.2, 1.2, 1.7], "r²SCAN": [-0.9, -0.9, -2.8, -1.3, 1.3, 1.7]}, "relaxation_volume_Å3": {"HSE06": -3.0, "DD-r²SCAN": -2.6, "r²SCAN": -3.3}, "relaxation_volume_with_the_Fermi_level_at_the_conduction_band_Å3": {"HSE06": 0.3, "DD-r²SCAN": 0.4, "r²SCAN": -0.1}, "slopes_of_the_formation_energy": {"meV_per_%_of_biaxial_strain": {"(0 0 1)": {"HSE06": -7, "DD-r²SCAN": -9, "r²SCAN": -9}, "(0 1 0), (1 0 0)": {"HSE06": 26, "DD-r²SCAN": 24, "r²SCAN": 29}}, "meV_per_%_of_strain_under_uniaxial_stress": {"[1 1 0]": {"HSE06": -19, "DD-r²SCAN": -22, "r²SCAN": -21}, "[1 -1 0]": {"HSE06": 12, "DD-r²SCAN": 13, "r²SCAN": 13}, "[1 0 -1], [0 1 1]": {"HSE06": 25, "DD-r²SCAN": 25, "r²SCAN": 28}, "[0 1 -1], [1 0 1]": {"HSE06": 0, "DD-r²SCAN": -1, "r²SCAN": 1}}}}, {"charge": -2, "net_spin_μB": 0, "structure_in_HSE06": {"point_group_within_0.04_Å": "3m", "in_words": "One H lies between the sites, with 1 As at 1.51 Å. A site of Al, which in the perfect crystal has 4 neighbours at a mean 2.46 Å, is empty, with 3 As at 2.25 Å and 1 As at 2.64 Å from its middle.", "nearest_atoms_Å": ["H 0.33 -0.33 0.33", "As 1.20 -1.20 1.20", "As -1.62 -0.98 -1.62", "As 0.98 1.62 -1.62", "As -1.62 1.62 0.98"]}, "Bader_charges_and_volumes_in_HSE06": "H -0.15 e and 6.7 Å³", "elastic_dipole_eV": {"HSE06": [-2.3, -2.3, -2.3, 0.7, -0.7, 0.7], "DD-r²SCAN": [-1.9, -1.9, -1.9, 0.8, -0.8, 0.8], "r²SCAN": [-2.1, -2.1, -2.1, 0.8, -0.8, 0.8]}, "relaxation_volume_Å3": {"HSE06": -4.8, "DD-r²SCAN": -4.0, "r²SCAN": -4.4}, "relaxation_volume_with_the_Fermi_level_at_the_conduction_band_Å3": {"HSE06": 1.8, "DD-r²SCAN": 1.9, "r²SCAN": 1.9}, "slopes_of_the_formation_energy": {"meV_per_%_of_biaxial_strain": {"(0 0 1), (0 1 0), (1 0 0)": {"HSE06": 24, "DD-r²SCAN": 20, "r²SCAN": 22}}, "meV_per_%_of_strain_under_uniaxial_stress": {"[1 1 0], [1 0 -1], [0 1 1]": {"HSE06": 4, "DD-r²SCAN": 2, "r²SCAN": 2}, "[1 -1 0], [0 1 -1], [1 0 1]": {"HSE06": 19, "DD-r²SCAN": 18, "r²SCAN": 19}}}}], "levels": [{"transition": "(0/-1)", "above_the_valence_band_eV": {"HSE06": 0.68, "DD-r²SCAN": 0.79, "r²SCAN": 0.53}, "growth_of_its_distance_from_the_valence_band_meV_per_GPa": {"HSE06": -10, "DD-r²SCAN": -16, "r²SCAN": -13}, "growth_of_its_distance_from_the_conduction_band_meV_per_GPa": {"HSE06": -10, "DD-r²SCAN": -3, "r²SCAN": -7}}, {"transition": "(-1/-2)", "above_the_valence_band_eV": {"HSE06": 1.03, "DD-r²SCAN": 1.15, "r²SCAN": 0.86}, "growth_of_its_distance_from_the_valence_band_meV_per_GPa": {"HSE06": -11, "DD-r²SCAN": -9, "r²SCAN": -7}, "growth_of_its_distance_from_the_conduction_band_meV_per_GPa": {"HSE06": -9, "DD-r²SCAN": -10, "r²SCAN": -13}}], "agreement_of_the_methods": "Each of the defect's volumes and slopes has 3 methods. Of the 20 that aren't close to zero, they differ on the sign of 1 (the biaxial slope for the charge 0 on (0 0 1)), and their range is a median 23% of the largest size. They agree on the order of the charges' volumes.", "series_in_HSE06": {"hydrostatic_pressure": {"volume_change_%": [-1.5, 0.0, 1.5], "pressure_GPa": [1.17, 0.0, -1.1], "band_gap_eV": [2.067, 2.091, 2.115], "charge_0": {"change_in_formation_energy_meV": [-18, 0, 1], "mean_distance_from_H_to_its_1_nearest_As_Å": [1.504, 1.505, 1.506], "mean_distance_from_an_empty_site_of_Al_to_its_neighbours_Å": [2.415, 2.463, 2.511]}, "charge_-1": {"change_in_formation_energy_meV": [-30, 0, 14], "mean_distance_from_H_to_its_1_nearest_As_Å": [1.507, 1.508, 1.509], "mean_distance_from_an_empty_site_of_Al_to_its_neighbours_Å": [2.378, 2.42, 2.461]}, "charge_-2": {"change_in_formation_energy_meV": [-43, 0, 29], "mean_distance_from_H_to_its_1_nearest_As_Å": [1.509, 1.509, 1.509], "mean_distance_from_an_empty_site_of_Al_to_its_neighbours_Å": [2.312, 2.346, 2.381]}, "(0/-1)_above_the_valence_band_eV": [0.669, 0.681, 0.694], "(-1/-2)_above_the_valence_band_eV": [1.017, 1.029, 1.044]}, "biaxial_strain_on_(0 0 1)_unless_another_is_named": {"strain_%": [-2.0, -1.0, 0.0, 1.0, 2.0], "stress_GPa": [-2.53, -1.23, 0.0, 1.15, 2.24], "volume_change_per_unit_strain": 1.05, "band_gap_eV": [1.917, 2.006, 2.091, 1.98, 1.877], "rise_of_the_valence_top_beyond_its_mean_slope_meV": [78, 36, 0, 64, 128], "what_spin–orbit_coupling_would_add_to_that_rise_meV": [1, 0, 0, -26, -43], "charge_0": {"change_in_formation_energy_meV": [-97, -31, 0, -25, -67], "mean_distance_from_H_to_its_1_nearest_As_Å": [1.504, 1.504, 1.505, 1.507, 1.508], "mean_distance_from_an_empty_site_of_Al_to_its_neighbours_Å": [2.406, 2.437, 2.463, 2.522, 2.557]}, "charge_-1": {"plane": ["(0 1 0)", "(0 1 0)", null, "(0 0 1)", "(0 0 1)"], "change_in_formation_energy_meV": [-209, -78, 0, -79, -170], "mean_distance_from_H_to_its_1_nearest_As_Å": [1.508, 1.508, 1.508, 1.509, 1.51], "mean_distance_from_an_empty_site_of_Al_to_its_neighbours_Å": [2.325, 2.386, 2.42, 2.444, 2.472]}, "charge_-2": {"change_in_formation_energy_meV": [-236, -105, 0, -112, -237], "mean_distance_from_H_to_its_1_nearest_As_Å": [1.509, 1.509, 1.509, 1.51, 1.511], "mean_distance_from_an_empty_site_of_Al_to_its_neighbours_Å": [2.3, 2.323, 2.346, 2.371, 2.397]}, "(0/-1)_above_the_valence_band_eV": [0.569, 0.634, 0.681, 0.628, 0.578], "(-1/-2)_above_the_valence_band_eV": [1.002, 1.002, 1.029, 0.996, 0.963]}, "uniaxial_stress_along_[1 1 0]_unless_another_is_named": {"strain_%": [-1.0, 0.0, 1.0], "stress_GPa": [-1.19, 0.0, 1.14], "volume_change_per_unit_strain": 0.51, "band_gap_eV": [2.005, 2.091, 2.03], "rise_of_the_valence_top_beyond_its_mean_slope_meV": [62, 0, 31], "what_spin–orbit_coupling_would_add_to_that_rise_meV": [-24, 0, -2], "charge_0": {"direction": ["[1 -1 0]", null, "[1 1 0]"], "change_in_formation_energy_meV": [-33, 0, -26], "mean_distance_from_H_to_its_1_nearest_As_Å": [1.505, 1.505, 1.506], "mean_distance_from_an_empty_site_of_Al_to_its_neighbours_Å": [2.451, 2.463, 2.497]}, "charge_-1": {"direction": ["[1 0 -1]", null, "[1 1 0]"], "change_in_formation_energy_meV": [-97, 0, -52], "mean_distance_from_H_to_its_1_nearest_As_Å": [1.508, 1.508, 1.507], "mean_distance_from_an_empty_site_of_Al_to_its_neighbours_Å": [2.397, 2.42, 2.431]}, "charge_-2": {"direction": ["[1 -1 0]", null, "[1 1 0]"], "change_in_formation_energy_meV": [-146, 0, -60], "mean_distance_from_H_to_its_1_nearest_As_Å": [1.509, 1.509, 1.509], "mean_distance_from_an_empty_site_of_Al_to_its_neighbours_Å": [2.335, 2.346, 2.358]}, "(0/-1)_above_the_valence_band_eV": [0.617, 0.681, 0.654], "(-1/-2)_above_the_valence_band_eV": [0.98, 1.029, 1.021]}}, "run_times": ["r²SCAN relaxation and search for lower states of the perfect supercell, in the DFT code (256 atoms): 209 s on 32 vCPUs (AMD EPYC).", "r²SCAN relaxation, in the DFT code, 5 runs (256 atoms): 278 to 722 s each on 32 vCPUs (AMD EPYC, AMD EPYC 9755, Intel Xeon).", "HSE06 relaxation and search for lower states of the perfect supercell, in the DFT code (256 atoms): 82 s on one H200.", "HSE06 relaxation, in the DFT code, 2 runs (256 atoms): 52 to 55 s each on one H100.", "HSE06 relaxation and search for lower states, in the DFT code, 4 runs (256 atoms): 99 to 136 s each on one H100.", "HSE06 relaxations and searches for lower states under strain of the perfect supercell, in the DFT code, 5 runs (256 atoms): 155 to 293 s each on one H200.", "HSE06 relaxations and searches for lower states under strain of the perfect supercell, in the DFT code (256 atoms): 311 s on one H100.", "HSE06 relaxations and searches for lower states under strain, in the DFT code, 3 runs (256 atoms): 728 to 828 s each on one H100.", "DD-r²SCAN relaxation and search for lower states of the perfect supercell, in the DFT code (256 atoms): 118 s on one H200.", "DD-r²SCAN relaxation and search for lower states, in the DFT code, 3 runs (256 atoms): 137 to 261 s each on one H100.", "r²SCAN relaxation and search for lower states, in the DFT code, 3 runs (256 atoms): 295 to 754 s each on 32 vCPUs (AMD EPYC)."]}